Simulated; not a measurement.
{"series": "Wet etching by H₃O⁺ (hydrolysis), with 1 further water molecule: MO₂(OH)–OMO₂OH", "what_changes": "the element M", "about": "These values are gathered from the members' own records, and the series may have further members that aren't given here. A pair of members is compared in the methods that have both. The methods disagree on it if two put it in opposite orders, each by more than any stated margin, and it's otherwise too close to tell if one is within that margin. Signs are counted likewise. A percentage is null where the mean size is within the margin. Agreement between methods doesn't show that they're right.", "quantities": [{"quantity": "the free-energy barrier at 25 °C, in kJ/mol, as the largest rise from the separate reactants, their complex or an intermediate", "methods_and_checks": ["Each cluster is a free molecule, whose name gives the bond that breaks after a dash, or as atoms 1 and 2 of its SMILES, and one step's rate isn't a film's etch rate. The functionals' values are def2-TZVPD single points by PySCF 2.15.1, in SMD water unless another continuum is named, on B3LYP-D4's structures, which a learned potential proposed, and with B3LYP-D4's vibrations. Any CCSD(T) is Psi4 1.11's DLPNO, with MP2's correction to the basis limit and ωB97M-V's solvation. The separate reactants are the cluster alone, and the etchant with its waters, each at 1 mol/L but for water, which is pure. Every method's barrier is along the path whose top is the lowest found by ωB97M-V, though it may start from a minimum beside that path, and every method's highest free energy is on that same path, which needn't be the lowest by the other methods. These calculations missed their check against measurements. ωB97M-V's barriers are 13 kJ/mol (17%) off on average for molecules in water, and order 49 of 53 clearly different pairs rightly, but its differences are about as far off as the measured ones are large. Against films' etch rates it's 27 kJ/mol (30%) off for Si, Ge and their compounds, and 44 (54%) too low for metals' oxides. It orders only 24 of 35 clear pairs of films rightly, and wrongly makes nitride faster than silica in dilute HF, and Ge slower than Si in H₂O₂.", "A metal starts with at most four neighbours here, fewer than it has in many solids, and so may react far more easily than its film. Its levels include its uptake of water, which is taken to be fast, so they aren't like for like with a nonmetal's. It can take up only the case's own few waters, which it shares with any second metal, so it may still have too few.", "The continuum alone hydrates a small ion too weakly, so with few waters the separate reactants lie too high, by tens of kJ/mol where there are none, and the levels above them are too low. The barrier can still be much higher, with so little water to carry a proton or hydrate the group that leaves.", "Water's own path also runs in such a bath, so a barrier above water's doesn't mean that this etchant slows the step."], "members": [{"member": "MoO₂(OH)–OMoO₂OH", "note": "Hydrolysis. Its record lists a doubt.", "ωB97M-V": 54.1, "PBE0-D3(BJ)": 56.1, "r²SCAN-D4": 52.8, "LC-ωPBE-D3(BJ)": 53.5, "ωB97M-V in C-PCM": 72.1}, {"member": "WO₂(OH)–OWO₂OH", "note": "Hydrolysis. Its record lists a doubt.", "ωB97M-V": 43.3, "PBE0-D3(BJ)": 53.9, "r²SCAN-D4": 46.3, "LC-ωPBE-D3(BJ)": 46.5, "ωB97M-V in C-PCM": 70.9}], "agreement": {"margin": 4.0, "all methods": {"on_each_member's_sign": {"agree": 2, "disagree": 0}, "on_each_pair's_order": {"agree": 0, "disagree": 0, "too_close_to_tell": 1}}, "PBE0-D3(BJ) against ωB97M-V": {"on_each_member's_sign": {"agree": 2, "disagree": 0}, "on_each_pair's_order": {"agree": 0, "disagree": 0, "too_close_to_tell": 1}, "mean_difference": 6.3, "mean_absolute_difference_as_percent_of_the_mean_size": 12.9, "mean_absolute_difference_in_changes_between_members_as_percent_of_their_mean_size": 79.6}, "r²SCAN-D4 against ωB97M-V": {"on_each_member's_sign": {"agree": 2, "disagree": 0}, "on_each_pair's_order": {"agree": 1, "disagree": 0}, "mean_difference": 0.85, "mean_absolute_difference_as_percent_of_the_mean_size": 4.4, "mean_absolute_difference_in_changes_between_members_as_percent_of_their_mean_size": 39.8}, "LC-ωPBE-D3(BJ) against ωB97M-V": {"on_each_member's_sign": {"agree": 2, "disagree": 0}, "on_each_pair's_order": {"agree": 1, "disagree": 0}, "mean_difference": 1.3, "mean_absolute_difference_as_percent_of_the_mean_size": 3.9, "mean_absolute_difference_in_changes_between_members_as_percent_of_their_mean_size": 35.2}, "ωB97M-V in C-PCM against ωB97M-V": {"on_each_member's_sign": {"agree": 2, "disagree": 0}, "on_each_pair's_order": {"agree": 0, "disagree": 0, "too_close_to_tell": 1}, "mean_difference": 22.8, "mean_absolute_difference_as_percent_of_the_mean_size": 46.8, "mean_absolute_difference_in_changes_between_members_as_percent_of_their_mean_size": 88.9}}}, {"quantity": "the path's highest free energy above the separate reactants at 25 °C, in kJ/mol", "methods_and_checks": ["Each cluster is a free molecule, whose name gives the bond that breaks after a dash, or as atoms 1 and 2 of its SMILES, and one step's rate isn't a film's etch rate. The functionals' values are def2-TZVPD single points by PySCF 2.15.1, in SMD water unless another continuum is named, on B3LYP-D4's structures, which a learned potential proposed, and with B3LYP-D4's vibrations. Any CCSD(T) is Psi4 1.11's DLPNO, with MP2's correction to the basis limit and ωB97M-V's solvation. The separate reactants are the cluster alone, and the etchant with its waters, each at 1 mol/L but for water, which is pure. Every method's barrier is along the path whose top is the lowest found by ωB97M-V, though it may start from a minimum beside that path, and every method's highest free energy is on that same path, which needn't be the lowest by the other methods. These calculations missed their check against measurements. ωB97M-V's barriers are 13 kJ/mol (17%) off on average for molecules in water, and order 49 of 53 clearly different pairs rightly, but its differences are about as far off as the measured ones are large. Against films' etch rates it's 27 kJ/mol (30%) off for Si, Ge and their compounds, and 44 (54%) too low for metals' oxides. It orders only 24 of 35 clear pairs of films rightly, and wrongly makes nitride faster than silica in dilute HF, and Ge slower than Si in H₂O₂.", "A metal starts with at most four neighbours here, fewer than it has in many solids, and so may react far more easily than its film. Its levels include its uptake of water, which is taken to be fast, so they aren't like for like with a nonmetal's. It can take up only the case's own few waters, which it shares with any second metal, so it may still have too few.", "The continuum alone hydrates a small ion too weakly, so with few waters the separate reactants lie too high, by tens of kJ/mol where there are none, and the levels above them are too low. The barrier can still be much higher, with so little water to carry a proton or hydrate the group that leaves.", "Water's own path also runs in such a bath, so a barrier above water's doesn't mean that this etchant slows the step."], "members": [{"member": "MoO₂(OH)–OMoO₂OH", "ωB97M-V": 54.1, "PBE0-D3(BJ)": 56.1, "r²SCAN-D4": 52.8, "LC-ωPBE-D3(BJ)": 53.5, "ωB97M-V in C-PCM": 72.1}, {"member": "WO₂(OH)–OWO₂OH", "ωB97M-V": 43.3, "PBE0-D3(BJ)": 53.9, "r²SCAN-D4": 46.3, "LC-ωPBE-D3(BJ)": 46.5, "ωB97M-V in C-PCM": 55.4}], "agreement": {"margin": 4.0, "all methods": {"on_each_member's_sign": {"agree": 2, "disagree": 0}, "on_each_pair's_order": {"agree": 0, "disagree": 0, "too_close_to_tell": 1}}, "PBE0-D3(BJ) against ωB97M-V": {"on_each_member's_sign": {"agree": 2, "disagree": 0}, "on_each_pair's_order": {"agree": 0, "disagree": 0, "too_close_to_tell": 1}, "mean_difference": 6.3, "mean_absolute_difference_as_percent_of_the_mean_size": 12.9, "mean_absolute_difference_in_changes_between_members_as_percent_of_their_mean_size": 79.6}, "r²SCAN-D4 against ωB97M-V": {"on_each_member's_sign": {"agree": 2, "disagree": 0}, "on_each_pair's_order": {"agree": 1, "disagree": 0}, "mean_difference": 0.85, "mean_absolute_difference_as_percent_of_the_mean_size": 4.4, "mean_absolute_difference_in_changes_between_members_as_percent_of_their_mean_size": 39.8}, "LC-ωPBE-D3(BJ) against ωB97M-V": {"on_each_member's_sign": {"agree": 2, "disagree": 0}, "on_each_pair's_order": {"agree": 1, "disagree": 0}, "mean_difference": 1.3, "mean_absolute_difference_as_percent_of_the_mean_size": 3.9, "mean_absolute_difference_in_changes_between_members_as_percent_of_their_mean_size": 35.2}, "ωB97M-V in C-PCM against ωB97M-V": {"on_each_member's_sign": {"agree": 2, "disagree": 0}, "on_each_pair's_order": {"agree": 1, "disagree": 0}, "mean_difference": 15.0, "mean_absolute_difference_as_percent_of_the_mean_size": 30.9, "mean_absolute_difference_in_changes_between_members_as_percent_of_their_mean_size": 54.6}}}]}